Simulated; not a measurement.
{"property": "how strain changes a point defect's energies", "host": "zinc-blende InP", "formula": "InP", "defect": "Se on a site of P", "symbol": "Se_P", "method": "Plane-wave PAW DFT, in a supercell of 256 sites with one k-point away from Γ, Gaussian smearing of 0.01 eV and no symmetry, at 0 K and without vibrations, dispersion or spin–orbit coupling. Each charge starts from its own lowest site, structure and spin, which a search of many sites, rebonded shapes and random moves had found in r²SCAN and HSE06, without strain and with an older build. HSE06 relaxed the atoms to 0.005 eV/Å without strain, and to 0.01 at each strain of the series. DD-r²SCAN and r²SCAN each moved the atoms again, without strain. Each method has its own lattice and elastic constants, and its cutoff's middle is 390 eV in HSE06, 450 eV in DD-r²SCAN and 450 eV in r²SCAN. DD-r²SCAN is a dielectric-dependent global hybrid on r²SCAN, whose 10.3% of exact exchange is the inverse of r²SCAN's optical permittivity. Each relaxed cell was searched for lower electronic states. A strained one starts from the unstrained structure and magnetic order, so another form may come lower under strain. Dipoles come from the stress less the perfect supercell's, averaged over the defect's own symmetry. Charged formation energies have Kumagai and Oba's correction, with r²SCAN's static permittivity and its slope in the strain. Their dipoles take the band edge's own slope, in place of the program's estimated offset.", "known_error": "Against measurements, and as a share of their mean size, HSE06 missed the volumes of 12 dopants in Si, Ge, GaAs and diamond by 20% on average, the pressure shifts of 16 levels in Si, Ge, GaAs and InP by 19%, and the traceless dipoles of 6 defects in Si and diamond by 26%, with every clear sign right. Most of those levels' shifts are largely the band's own. No other host was checked, and so no oxide or nitride.", "definitions": "Strain and stress are positive in tension. The conventional cell's a lies along x and its b in the plane of x and y, and tensors are listed as xx, yy, zz, yz, xz and xy. The elastic dipole is minus the formation energy's slope in the strain, with the atoms' chemical potentials fixed. The relaxation volume is that energy's slope in the pressure, where 1 Å³ is 6.24 meV/GPa. It's the crystal's change of volume at a fixed number of sites. An atom's listed neighbours are only its nearest, and may leave out bonds that are over about a tenth longer. A charged defect's values depend on where its electrons go, and have the Fermi level tied to the valence band's top unless they name the conduction band. Where a strain splits either edge, dipoles and slopes take its mean, while the series takes the highest valence state and the lowest conduction one. Under biaxial strain the crystal is a film on the named plane with a free face, and under uniaxial stress a bar along the named direction with free sides, both by linear elasticity.", "notes": [], "host_crystal": {"space_group": "F-43m", "a_b_c_Å": {"HSE06": [5.902, 5.902, 5.902], "DD-r²SCAN": [5.892, 5.892, 5.892], "r²SCAN": [5.907, 5.907, 5.907]}, "volume_per_atom_Å3": {"HSE06": 25.7, "DD-r²SCAN": 25.57, "r²SCAN": 25.76}, "bulk_modulus_GPa": {"HSE06": 69, "DD-r²SCAN": 71, "r²SCAN": 68}, "elastic_constants_in_HSE06_GPa": {"C11": 100, "C12": 54, "C44": 47}, "band_gap_eV": {"HSE06": 1.36, "DD-r²SCAN": 1.53, "r²SCAN": 1.03}, "gap_under_pressure_meV_per_GPa": {"HSE06": 88.5, "DD-r²SCAN": 87.7, "r²SCAN": 85.5}, "dipole_to_add_per_unit_charge_for_the_conduction_band_in_HSE06_eV": [6.1, 6.1, 6.1, 0.0, 0.0, 0.0]}, "states": [{"charge": 1, "net_spin_μB": 0, "structure_in_HSE06": {"point_group_within_0.04_Å": "-43m", "in_words": "One Se has 4 In at 2.73 Å, and lies on a site of P, which in the perfect crystal has 4 neighbours at a mean 2.56 Å.", "nearest_atoms_Å": ["Se 0.00 0.00 0.00", "In 1.58 -1.57 -1.58", "In -1.57 1.58 -1.58", "In -1.58 -1.58 1.58", "In 1.58 1.58 1.57"]}, "Bader_charges_and_volumes_in_HSE06": "Se -0.89 e and 34.2 Å³; the perfect host's In +0.99 e and 21.4 Å³; the perfect host's P -0.99 e and 30.0 Å³", "elastic_dipole_eV": {"HSE06": [3.8, 3.8, 3.8, 0.0, 0.0, 0.0], "DD-r²SCAN": [3.8, 3.8, 3.8, 0.0, 0.0, 0.0], "r²SCAN": [3.8, 3.8, 3.8, 0.0, 0.0, 0.0]}, "relaxation_volume_Å3": {"HSE06": 8.7, "DD-r²SCAN": 8.5, "r²SCAN": 8.8}, "relaxation_volume_with_the_Fermi_level_at_the_conduction_band_Å3": {"HSE06": 22.9, "DD-r²SCAN": 22.6, "r²SCAN": 22.5}, "slopes_of_the_formation_energy": {"meV_per_%_of_biaxial_strain": {"(0 0 1)": {"HSE06": -35, "DD-r²SCAN": -34, "r²SCAN": -34}}, "meV_per_%_of_strain_under_uniaxial_stress": {"[1 1 0]": {"HSE06": -17, "DD-r²SCAN": -17, "r²SCAN": -17}}}}], "agreement_of_the_methods": "Each of the defect's volumes and slopes has 3 methods. Of the 4 that aren't close to zero, they agree on every sign, and their range is a median 2% of the largest size.", "series_in_HSE06": {"hydrostatic_pressure": {"volume_change_%": [-1.5, 0.0, 1.5], "pressure_GPa": [1.08, 0.0, -1.0], "band_gap_eV": [1.456, 1.364, 1.272], "charge_+1": {"change_in_formation_energy_meV": [57, 0, -55], "the_same_at_the_conduction_band_meV": [149, 0, -148], "mean_distance_from_Se_to_its_4_nearest_In_Å": [2.715, 2.729, 2.743]}}, "biaxial_strain_on_(0 0 1)": {"strain_%": [-2.0, -1.0, 0.0, 1.0, 2.0], "stress_GPa": [-2.05, -0.99, 0.0, 0.94, 1.82], "volume_change_per_unit_strain": 0.93, "band_gap_eV": [1.398, 1.384, 1.364, 1.24, 1.119], "rise_of_the_valence_top_beyond_its_mean_slope_meV": [75, 36, 0, 66, 127], "what_spin–orbit_coupling_would_add_to_that_rise_meV": [-3, -2, 0, -21, -28], "charge_+1": {"change_in_formation_energy_meV": [140, 70, 0, 30, 53], "the_same_at_the_conduction_band_meV": [174, 89, 0, -95, -192], "mean_distance_from_Se_to_its_4_nearest_In_Å": [2.711, 2.72, 2.729, 2.739, 2.749]}}, "uniaxial_stress_along_[1 1 0]": {"strain_%": [-1.0, 0.0, 1.0], "stress_GPa": [-0.97, 0.0, 0.94], "volume_change_per_unit_strain": 0.46, "band_gap_eV": [1.339, 1.364, 1.302], "rise_of_the_valence_top_beyond_its_mean_slope_meV": [51, 0, 32], "what_spin–orbit_coupling_would_add_to_that_rise_meV": [-18, 0, -8], "charge_+1": {"change_in_formation_energy_meV": [68, 0, 14], "the_same_at_the_conduction_band_meV": [43, 0, -48], "mean_distance_from_Se_to_its_4_nearest_In_Å": [2.724, 2.729, 2.734]}}}, "run_times": ["HSE06 relaxation and search for lower states of the perfect supercell, in the DFT code (256 atoms): 72 s on one H200.", "HSE06 relaxation and search for lower states, in the DFT code (256 atoms): 78 s on one H100.", "HSE06 relaxations and searches for lower states under strain of the perfect supercell, in the DFT code, 3 runs (256 atoms): 112 to 225 s each on one H200.", "HSE06 relaxations and searches for lower states under strain, in the DFT code (256 atoms): 592 s on one H100.", "DD-r²SCAN relaxation and search for lower states of the perfect supercell, in the DFT code (256 atoms): 83 s on one H200.", "DD-r²SCAN relaxation and search for lower states, in the DFT code (256 atoms): 102 s on one H100.", "r²SCAN relaxation and search for lower states of the perfect supercell, in the DFT code (256 atoms): 167 s on 32 vCPUs (AMD EPYC).", "r²SCAN relaxation and search for lower states, in the DFT code (256 atoms): 324 s on 32 vCPUs (AMD EPYC 9755)."]}